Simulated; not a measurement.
{"material": "P6₃/mmc La(0001) on P-3m1 Ge₂Sb₂Te₅(0001)", "family": "metals on semiconductors and insulators", "design": {"substrate": "Ge2Sb2Te5", "film": "La", "fit": 1}, "method": "One abrupt interface between two stoichiometric slabs in vacuum, at 0 K, with the film strained to the substrate. Indices are on the axes of each space group's standard setting. Each crystal was relaxed beforehand in r²SCAN+rVV10 in VASP. The learned potential PET-MAD ranked its faces and endings, and with D3 chose the arrangement, and but for magnetic metals and some other magnets set the film's thinning and inner displacements and each slab's far face, which DFT holds as they are. r²SCAN+rVV10 in our DFT code (PAW, 480 eV, dipole correction) relaxed up to 6 Å on each side of the interface, and the same atoms of each slab alone, for up to three pairs of endings. The values are those of the pair with the highest work of separation less the cost of its two cuts, which is the potential's less what the bare slabs gain in DFT. Band edges are those of the unstrained bulk crystals in HSE06, plus any spin–orbit shift from r²SCAN in VASP, lined up by the atoms' potentials in each slab's middle, and followed to the interface along any field there.", "check_against_measurements": {"summary": "The barriers were compared with published measurements on 249 pairs, whatever face was measured and with a pair's two barriers related by its measured gap, and were 0.45 eV off for electrons and 0.53 for holes (root mean square), with the largest misses on wide gaps. Their differences between two substrates under one metal beat predicting none, though for electrons only narrowly without the gaps of over 5 eV, but those between two metals on one substrate didn't: they were 0.44 eV off against 0.38, though 70% of those measured at 0.2 eV or more had the right sign. The works were compared with those of 62 pairs, mostly from liquid drops on ceramics or glass and then raised by 28% (the median by which the solid metals' calculated surface energies exceed their liquids' measured surface tensions), and were 0.76 J/m² too high on average, most of all on nitrides, SiC and diamond, and their differences were worse than predicting none (1.04 against 0.54 J/m²). The dipole is unchecked. Where two metals' barriers were calculated to differ by 0.65 eV or more, the measured difference was typically a third of that, so a ranking of metals is the calculation's, and may not hold in real contacts. The 25 electron barriers that were calculated at 0.6 eV or less, with 1.5 eV or more for holes, were 0.5 eV too low on average. About a fifth of the library was added after this comparison: most of its magnets, ordered alloys and semimetals, every crystal of over 24 atoms, and those with Pr, Nd or a noble gas. Eleven electron barriers with those metals, seven of them Cr's, were then 0.77 eV off, or 0.43 without Cr on BN, which was 2.2 eV too low. Three more were stopped unfinished.", "properties": {"electron barrier": {"bar": "missed, with an error in a change of substrate of 0.63 eV, against a bar of 0.40 and 1.31 for predicting no change", "least_change_taken_as_resolved": "0.65 eV"}, "hole barrier": {"bar": "missed, with an error in a change of substrate of 0.80 eV, against a bar of 0.40 and 1.71 for predicting no change", "least_change_taken_as_resolved": "0.8 eV"}}, "failed": {"a barrier's change between two metals on one substrate": "an error of 0.44 eV, against a bar of 0.40 and 0.38 for predicting no change", "work of separation": "an error in a change of 1.04 J/m², against a bar of 0.45 and 0.54 for predicting no change"}}, "known_limit": "Against measurements of liquid metals on crystals with a gap, this method's works of separation did worse than predicting no change. They are those of ideal, clean faces, and can be many times the measured ones, above all on diamond, SiC and nitrides.", "warnings": ["Spin–orbit coupling may close or invert Ge₂Sb₂Te₅'s gap, which these edges don't allow for, so they may be out by a few tenths of an eV.", "Ge₂Sb₂Te₅ is a small ordered cell, which stands for a crystal whose mixed atoms are usually disordered. Its gap and band edges may differ from a random one's by a few tenths of an eV.", "Nothing tests how far the two crystals would react in time, or whether this interface could be grown. Other faces, endings or oxygen contents can give very different values."], "caution": "Some of these results are doubtful; see the notes after them.", "substrate": {"formula": "Ge2Sb2Te5", "space_group": "P-3m1", "lattice_lengths_A": [4.243, 4.243, 17.33], "face": "(0001)", "cells_in_the_ending": 1, "outer_planes_before_relaxing": "Te, Sb at 1.7 Å", "on_the_relaxed_bare_face": "each element's outermost atom lies at a depth of 0.0 Å for Te, 1.7 Å for Sb and 5.4 Å for Ge", "hse06_gap_eV": 0.33, "r2scan_rvv10_gap_without_spin_orbit_coupling_eV": 0.37, "spin_orbit_coupling_included": true, "bare_ionisation_energy_eV": 4.66, "bare_electron_affinity_eV": 4.33}, "film": {"formula": "La", "space_group": "P6_3/mmc", "lattice_lengths_A": [3.75, 3.75, 11.956], "face": "(0001)", "cells_in_the_ending": 1, "outer_planes_before_relaxing": "La, La at 3.0 Å", "note": "The lattice lengths are the unstrained crystal's, and the bare levels the strained film's.", "bare_work_function_eV": 3.38}, "fit": "4 cells of La(0001) on 3 of Ge₂Sb₂Te₅(0001), with [2-1-10] along [1-100], in 46.8 Å² and 70 atoms; the film is strained by −2.0% and −2.0% in the plane and +2.8% along its normal", "values": {"electron_barrier_eV": 0.14, "hole_barrier_eV": 0.19, "work_of_separation_J_per_m2": 2.02, "shortest_distance_across_A": 3.02, "interface_dipole_eV": -1.08}, "standard_errors": {}, "definitions": {"electron_barrier_eV": "The substrate's conduction edge less the Fermi level.", "hole_barrier_eV": "The Fermi level less the substrate's valence edge.", "work_of_separation_J_per_m2": "The energy to part the interface into two relaxed slabs, with the film still strained.", "shortest_distance_across_A": "The shortest distance between an atom of the substrate and one of the film.", "interface_dipole_eV": "How far joining raises the film's levels against the substrate's, from where a common vacuum level puts them."}, "search": ["the learned potential PET-MAD, with D3's dispersion, relaxed 32 placings, and has a work of separation of 1.95 J/m² for this one", "Ge₂Sb₂Te₅ ends, before relaxing and in one cell of its face, in Te, Sb at 1.7 Å", "La ends, before relaxing and in one cell of its face, in La, La at 3.0 Å"], "other_endings": [], "bonding": "shortest distance across 3.02 Å (La–Te, the film's atom first); contacts within 1.17 times their covalent radii and 0.7 Å of both atoms' shortest: La–Te 21.4 per nm² at 3.02–3.48 Å", "structure": {"cell_A": [[0.0, 7.35, 0.0], [-6.365, -3.675, 0.0], [0.0, 0.0, 57.6]], "symbols": "Te Sb Te Ge Te Ge Te Sb Te Te Sb Te Ge Te Ge Te Sb Te Te Sb Te Ge Te Ge Te Sb Te Te Sb Te Ge Te Ge Te Sb Te Te Sb Te Ge Te Ge Te Sb Te Te Sb Te Ge Te Ge Te Sb Te La La La La La La La La La La La La La La La La", "substrate_atoms": 54, "positions_from_the_learned_potential_A": [[-2.12, 1.23, 6.89], [-4.24, 0.0, 8.59], [-4.24, 2.45, 10.61], [-2.12, 1.22, 12.27], [-4.24, -0.0, 13.99], [-4.24, 2.45, 15.71], [-2.12, 1.22, 17.37], [-4.24, -0.0, 19.4], [-4.24, 2.45, 21.1], [-2.12, 1.22, 24.21], [-4.24, -0.0, 25.91], [-4.24, 2.45, 27.94], [-2.12, 1.22, 29.6], [-4.24, -0.0, 31.32], [-4.24, 2.45, 33.04], [-2.05, 1.25, 34.67], [-4.59, -0.02, 36.59], [-4.5, 2.55, 38.85], [-4.24, -2.45, 6.89], [-6.36, -3.67, 8.59], [-6.36, -1.22, 10.61], [-4.24, -2.45, 12.27], [0.0, 0.0, 13.99], [0.0, 2.45, 15.71], [-4.24, -2.45, 17.37], [0.0, 0.0, 19.4], [0.0, 2.45, 21.1], [-4.24, -2.45, 24.21], [0.0, 0.0, 25.91], [0.0, 2.45, 27.94], [-4.24, -2.45, 29.6], [0.0, 0.0, 31.32], [0.0, 2.45, 33.04], [-4.29, -2.44, 34.87], [-0.14, 0.16, 36.65], [-6.26, -1.25, 40.17], [-6.36, 1.23, 6.89], [-2.12, 3.68, 8.59], [-2.12, -1.22, 10.61], [-6.36, 1.22, 12.27], [-2.12, 3.67, 13.99], [-2.12, 6.12, 15.71], [-6.36, 1.22, 17.37], [-2.12, 3.67, 19.4], [-2.12, 6.12, 21.1], [-6.36, 1.22, 24.21], [-2.12, 3.67, 25.91], [-2.12, 6.12, 27.94], [-6.36, 1.22, 29.6], [-2.12, 3.67, 31.32], [-2.12, 6.12, 33.04], [-6.32, 1.19, 34.6], [-0.85, 2.83, 37.47], [-2.33, -1.07, 38.78], [-2.59, -1.06, 50.71], [-3.64, 4.46, 47.85], [-1.72, 4.71, 44.88], [-3.52, 4.5, 41.19], [-2.59, 2.62, 50.71], [-3.64, 0.78, 47.85], [-1.75, 0.68, 44.87], [-3.62, 0.64, 41.24], [-5.77, -2.89, 50.71], [-0.45, 6.29, 47.85], [-4.76, 2.6, 44.26], [-0.33, 6.43, 41.24], [-5.77, 0.78, 50.71], [-0.45, 2.62, 47.85], [-4.64, -1.06, 44.88], [-0.61, 2.7, 43.08]], "relaxed_positions_A": [[-2.12, 1.23, 6.89], [-4.24, 0.0, 8.59], [-4.24, 2.45, 10.61], [-2.12, 1.22, 12.27], [-4.24, 0.0, 13.99], [-4.24, 2.45, 15.71], [-2.12, 1.22, 17.37], [-4.24, 0.0, 19.4], [-4.24, 2.45, 21.1], [-2.12, 1.22, 24.21], [-4.24, 0.0, 25.91], [-4.24, 2.45, 27.94], [-2.12, 1.22, 29.6], [-4.24, 0.0, 31.32], [-4.24, 2.45, 33.04], [-2.09, 1.2, 34.63], [-4.55, 0.01, 36.61], [-4.53, 2.47, 38.77], [-4.24, -2.45, 6.89], [-6.36, -3.67, 8.59], [-6.36, -1.22, 10.61], [-4.24, -2.45, 12.27], [0.0, 0.0, 13.99], [0.0, 2.45, 15.71], [-4.24, -2.45, 17.37], [0.0, 0.0, 19.4], [0.0, 2.45, 21.1], [-4.24, -2.45, 24.21], [0.0, 0.0, 25.91], [0.0, 2.45, 27.94], [-4.24, -2.45, 29.6], [0.0, 0.0, 31.32], [0.0, 2.45, 33.04], [-4.26, -2.43, 34.85], [-0.18, 0.23, 36.63], [-6.37, -1.19, 40.23], [-6.36, 1.23, 6.89], [-2.12, 3.68, 8.59], [-2.12, -1.22, 10.61], [-6.36, 1.22, 12.27], [-2.12, 3.67, 13.99], [-2.12, 6.12, 15.71], [-6.36, 1.22, 17.37], [-2.12, 3.67, 19.4], [-2.12, 6.12, 21.1], [-6.36, 1.22, 24.21], [-2.12, 3.67, 25.91], [-2.12, 6.12, 27.94], [-6.36, 1.22, 29.6], [-2.12, 3.67, 31.32], [-2.12, 6.12, 33.04], [-6.34, 1.21, 34.61], [-0.83, 2.9, 37.48], [-2.3, -1.01, 38.73], [-2.72, -0.92, 50.76], [-3.77, 4.59, 47.91], [-1.82, 4.87, 44.86], [-3.63, 4.52, 41.01], [-2.72, 2.75, 50.76], [-3.77, 0.91, 47.91], [-1.8, 0.74, 44.96], [-3.66, 0.63, 41.26], [-5.9, -2.76, 50.76], [-0.58, 6.43, 47.91], [-4.79, 2.74, 44.42], [-0.32, 6.52, 41.25], [-5.9, 0.91, 50.76], [-0.58, 2.75, 47.91], [-4.67, -0.93, 44.93], [-0.69, 2.78, 43.16]], "largest_force_eV_per_A": 0.077}, "notes_on_the_results": {"warnings": ["The joined cell has rearranged, moving an atom of Te in Ge₂Sb₂Te₅ by 1.8 Å and an atom of La in La by 1.4 Å, and another search could end elsewhere.", "The crystals have begun to react or mix, and the values include that. These atoms have lost at least half of their shortest bonds to their own crystal, and are bonded to the other: 1 Te of Ge₂Sb₂Te₅ (from Sb to La).", "In the joined cell, through much of the slab of La, some distances between neighbours have changed by about 0.8 Å beyond any strain, so it may no longer have the structure that is named."]}, "run_times": ["structure search with the learned potential PET-MAD and D3 (70 atoms): 108 s on 16 vCPUs (AMD EPYC).", "r²SCAN+rVV10 potentials and edges of a bulk crystal in our DFT code (9 atoms): 9 s on 16 vCPUs (AMD EPYC).", "HSE06 band edges of a bulk crystal in our DFT code (9 atoms): 17 s on 16 vCPUs (AMD EPYC).", "r²SCAN+rVV10 relaxation of a slab in our DFT code, 2 runs (54 to 70 atoms): 51 to 595 s each on 16 vCPUs (AMD EPYC).", "r²SCAN+rVV10 single point of a slab in our DFT code, 2 runs (54 to 70 atoms): 105 to 272 s each on 16 vCPUs (AMD EPYC).", "r²SCAN+rVV10 relaxation of a slab in our DFT code (16 atoms): 224 s on 16 vCPUs (AMD EPYC).", "r²SCAN+rVV10 single point of a slab in our DFT code (16 atoms): 83 s on 16 vCPUs (AMD EPYC)."]}